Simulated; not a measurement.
{"formula": "MnS2", "space_group": "C2/m", "property": "orbital make-up of the electronic states", "method": {"name": "r²SCAN+rVV10, with Löwdin's projections of the states", "program": "our DFT code", "known_error": "In our tests on 61 crystals, our DFT code and VASP agreed within 0.05 eV on a centre and 1 point on a share nine times in ten, but another choice of orbitals often changes a share by 10 to 60% of itself, and typically moves a centre by 0.1 eV, or by 0.3 for an early metal's d and 0.7 for a metal's p."}, "notes": ["Our DFT code projects the states on free atoms' orbitals, made orthogonal by Löwdin's method, and our own script averages over energy, so counts and shares are approximate.", "A shell's centre is the mean energy of the middle 80% of its filled states, over all its element's atoms, and its marks are the means around their 10% and 90% points. Its count includes its share of the bonds, so a formally empty shell has one too.", "Energies are from the valence-band top, and states are counted down to −12 eV, or −17 for S 3p. A shell may have gaps between its marks, so its centre is a mean and needn't be a level. Weight in a distant band can pull a mark far out, and the centre too.", "The shares of the highest filled and the lowest empty state are means over any states that are degenerate with them. Those within 0.3 eV can differ, since a flatter band nearby can outweigh that state.", "The rest of the states lies in shells that aren't named, such as most elements' outer s, or in no orbital, as between the atoms. Most metals' empty p shells aren't projected on, so their neighbours' counts and shares take in part of that weight.", "The remaining notes are on the crystal's structure and ground state.", "A non-collinear magnetic order, of which none was calculated, may be lower.", "Without a U, the gap in r²SCAN+rVV10 of a compound with moments on an open d shell can be several times too narrow.", "r²SCAN+rVV10 can choose the wrong magnetic order, or give one to a crystal that really has none."], "caution": "The crystal's structure or ground state is in some doubt; see the notes after the results.", "structure": {"cell": {"a": 5.745, "b": 3.342, "c": 6.083, "beta": 108.34}, "sites": [["Mn", "2a", 0, 0, 0], ["S", "4i", 0.2581, 0, 0.7709]], "relaxed_in": "r²SCAN+rVV10", "starting_structure": "a guess, made by putting other elements into another crystal's structure, and relaxing or resizing it with learned potentials"}, "values": {"filled_shells": {"Mn 3d": {"electrons_per_atom": 5.3, "centre_eV": -3.69, "lower_mark_eV": -5.3, "upper_mark_eV": -2.0}, "S 3p": {"electrons_per_atom": 4.5, "centre_eV": -3.32, "lower_mark_eV": -5.5, "upper_mark_eV": -1.2}}, "shares_within_0.3_eV_of_the_valence_band_top_percent": {"S 3p": 94, "Mn 3d": 4, "the rest": 2}, "shares_within_0.3_eV_of_the_conduction_band_bottom_percent": {"Mn 3d": 62, "S 3p": 32, "the rest": 6}, "shares_of_the_highest_filled_state_percent": {"S 3p": 98, "the rest": 2}, "shares_of_the_lowest_empty_state_percent": {"Mn 3d": 48, "S 3p": 46, "the rest": 6}}, "ground_state": {"method": "r²SCAN+rVV10", "program": "our DFT code", "energy_above_hull_meV_per_atom": 0, "magnetic_order": "antiferromagnetic"}, "notes_on_the_results": {"notes": ["The remaining notes are on the crystal's structure and ground state.", "The crystal's structure is within 0.1 Å of space group R-3m.", "In its magnetic order, a distortion shifts atoms by up to 0.02 Å, which is averaged out in the structure that is given."]}, "run_times": {"this_property": ["Our DFT code, r²SCAN+rVV10 single point with density of states (12 atoms, 135 k-points, 816-point k-mesh for the density of states, spin-polarised): 16 s on 16 vCPUs (AMD EPYC)."]}}